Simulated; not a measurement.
{"property": "nucleation of a metal on a surface: a small cluster, flat against heaped", "metal": "Au", "atoms": 6, "substrate": "Cu(111)", "series": ["Au clusters on Cu(111), by the number of atoms", "Clusters of 6 atoms on Cu(111), by the metal", "Clusters of 6 Au atoms, by the substrate"], "slab": "The slab was cut from the bulk crystal, and its lowest 32 atoms are held. Its cell has 64 atoms.", "method": "Plane-wave PAW DFT, with a dipole correction, a 3×3 k-mesh and 0.15 eV of Gaussian smearing, from which the energies are extrapolated to none. r²SCAN+rVV10 (cutoff 450 eV) chose the structures. RPBE (420 eV) and PBEsol (420 eV) relaxed those again wherever they give a value, with no wider search. Each of these has its own lattice constant. In the DFT code each final energy had a search for lower electronic states with collinear spins, which doesn't try every magnetic order. There is no spin–orbit, zero-point or thermal term, and no vibrations were calculated. The free atom is in each method's lowest state, which needn't be the real atom's.", "search": "The learned potentials PET-MAD-S v1.6.0 and PET-OMat-S v1.0.0 (with D3) relaxed 200 random, grown and altered starts, and any that split or came within 4.3 Å of its periodic image was dropped. r²SCAN+rVV10 at 450 eV on a 2×2 k-mesh shifted off Γ began to relax 22 of their low structures, and went on with 7, of which 4 had the full settings. A potential also chose some of the relaxations' steps, but every structure here ends on DFT's own forces (at most 0.06 eV/Å, or 0.08 in the other relaxed methods).", "definitions": "A cluster is heaped if an atom sits on top of others, or stands over 1.2 Å above one and clearly further from the slab, so an upright one counts. Any other is called flat, and can be tilted, puckered or even three-dimensional. Either may be a saddle. One under which a bond of the slab has parted counts apart, as reacted. Reactions, alloying and defects weren't searched for. But for their difference, the energies are of the lower of flat and heaped, and a positive binding is a gain.", "known_errors": "This method missed our own marks against measurements. In r²SCAN+rVV10, dimers' binding on metals had a median error of 47% (0.09 eV; always guessing the measured median gives 34%), too strong in 6 of 14, with the right sign in 10 of 11 changes over 0.1 eV. Lone atoms' binding, nearly all on metals, had a median error of 26% (0.53 eV; always guessing the measured median gives 15%), too strong in 21 of 26, with the right sign in 48 of 62 changes over 0.1 eV. Whether the flat cluster of six is the lower gave the observed wetting in 50 of 59 pairs, and wrongly said 'wets' in 9 and 'does not wet' in 0, while guessing that metals alone are wetted gets 50. No nitride, silica or passivated face was among these. A search of twice the effort from another seed, on 25 random pairs of this sort, ended over 0.1 eV lower for 8 of 129 structures and as much higher for 1 (by at most 1.2 eV, or 11% of that one's binding against free atoms). It found 6 forms that the first hadn't, and missed 3. With a denser mesh (and a metal one layer thicker) or a wider sheet, the binding per atom of 12 clusters of four against free atoms moved by at most 0.09 eV (2%). Heaped less flat moved by at most 0.11 eV (10% of its mean size), but for one case whose new search missed the lowest heap, by 2.0 eV.", "doubts": ["Some of these results are doubtful; see the notes after them."], "energies_eV": {"heaped less flat, for the whole cluster (positive if flat is lower)": {"r²SCAN+rVV10": 0.44, "RPBE": 0.27, "PBEsol": 0.4}, "binding per atom, against lone adatoms": {"r²SCAN+rVV10": 0.22, "RPBE": 0.03, "PBEsol": 0.26}, "binding of the last atom, against a lone adatom": {"r²SCAN+rVV10": 0.46, "RPBE": 0.13, "PBEsol": 0.48}, "energy per atom over the bulk metal": {"r²SCAN+rVV10": 0.14, "RPBE": -0.02, "PBEsol": 0.15}, "binding per atom, against free atoms": {"r²SCAN+rVV10": 3.68, "RPBE": 2.48, "PBEsol": 3.58}, "binding against two clusters, of 4 and 2 atoms": {"r²SCAN+rVV10": 0.69, "RPBE": 0.18, "PBEsol": 0.75}, "binding against two clusters, of 3 and 3 atoms": {"r²SCAN+rVV10": 0.54, "RPBE": -0.02, "PBEsol": 0.61}}, "agreement_on_the_sign": {"heaped less flat, for the whole cluster (positive if flat is lower)": "all 3 methods agree", "binding per atom, against lone adatoms": "too close to tell, as a value is within 0.04 eV of zero"}, "structures_in_r²SCAN+rVV10": {"surface_cell_ang": [[10.07, 0.0], [5.04, 8.72]], "flat": {"shape": "planar", "raised_atoms": 0, "distances_between_neighbours_ang": [2.79, 2.79, 2.79, 2.79, 2.79, 2.79, 2.86, 2.86, 2.86], "each_atom's_nearest_in_the_slab_ang": ["Cu 2.51, Cu 2.51, Cu 2.68", "Cu 2.51, Cu 2.51, Cu 2.68", "Cu 2.56, Cu 2.67, Cu 2.67", "Cu 2.56, Cu 2.67, Cu 2.67", "Cu 2.56, Cu 2.67, Cu 2.67", "Cu 2.51, Cu 2.51, Cu 2.68"], "heights_over_the_clean_slab's_highest_atom_but_H_ang": [2.07, 2.07, 2.18, 2.18, 2.18, 2.07], "largest_move_of_a_slab_atom_but_H_ang": 0.34, "bader_charge_e": -1.27, "atoms'_Hirshfeld_moments_muB": [0.0, 0.0, 0.0, 0.0, 0.0, 0.0], "moment_of_the_cell_muB": 0.0, "work_function_eV": 4.69, "binding_within_the_cluster_lifted_off_and_frozen_eV": 12.06, "binding_of_that_frozen_cluster_to_the_slab_eV": 10.04, "distance_to_its_periodic_image_ang": 4.5, "atoms_from_its_middle_ang": ["Au 2.78 1.61 -0.05", "Au 0.00 -3.22 -0.05", "Au 1.43 -0.83 0.05", "Au 0.00 1.65 0.05", "Au -1.43 -0.83 0.05", "Au -2.78 1.61 -0.05"], "nearest_slab_atoms_ang": ["Cu 1.30 -3.66 -2.15", "Cu -2.52 2.96 -2.15", "Cu 3.82 0.70 -2.15", "Cu 2.52 2.96 -2.15", "Cu -3.83 0.70 -2.15", "Cu -1.31 -3.66 -2.15", "Cu 2.57 -1.48 -2.14", "Cu 0.00 2.96 -2.14", "Cu -2.57 -1.48 -2.14", "Cu 0.00 -1.49 -2.10", "Cu -1.29 0.75 -2.10", "Cu 1.29 0.75 -2.10", "Cu 0.00 -5.81 -1.78"]}, "heaped": {"shape": "three-dimensional", "raised_atoms": 1, "distances_between_neighbours_ang": [2.71, 2.74, 2.75, 2.81, 2.81, 2.83, 2.83, 2.84, 2.85, 2.85], "each_atom's_nearest_in_the_slab_ang": ["Cu 2.48, Cu 2.56, Cu 2.69", "Cu 2.48, Cu 2.56, Cu 2.69", "Cu 3.59", "Cu 2.47, Cu 2.63, Cu 2.63", "Cu 2.52, Cu 2.56, Cu 2.65", "Cu 2.52, Cu 2.56, Cu 2.65"], "heights_over_the_clean_slab's_highest_atom_but_H_ang": [2.07, 2.07, 3.46, 2.03, 2.09, 2.09], "largest_move_of_a_slab_atom_but_H_ang": 0.14, "bader_charge_e": -1.17, "atoms'_Hirshfeld_moments_muB": [0.0, 0.0, 0.0, 0.0, 0.0, 0.0], "moment_of_the_cell_muB": 0.0, "work_function_eV": 4.93, "binding_within_the_cluster_lifted_off_and_frozen_eV": 11.51, "binding_of_that_frozen_cluster_to_the_slab_eV": 10.14, "distance_to_its_periodic_image_ang": 5.3, "atoms_from_its_middle_ang": ["Au 2.35 0.28 -0.23", "Au 0.93 -2.18 -0.23", "Au 0.00 0.00 1.16", "Au -1.98 1.15 -0.27", "Au -1.84 -1.68 -0.21", "Au 0.54 2.43 -0.22"], "nearest_slab_atoms_ang": ["Cu -3.12 1.80 -2.36", "Cu 3.37 -0.49 -2.35", "Cu 2.11 -2.68 -2.35", "Cu -1.77 -0.40 -2.39", "Cu -0.54 1.73 -2.39", "Cu 0.77 3.94 -2.27", "Cu -0.51 -2.65 -2.29", "Cu 2.04 1.77 -2.29", "Cu -3.03 -2.64 -2.27", "Cu 0.82 -0.48 -2.30", "Cu 0.76 -4.76 -2.23", "Cu 4.50 1.72 -2.23", "Cu -4.24 -0.45 -2.23", "Cu -1.73 3.89 -2.23"]}}, "lone_adatom": {"binding_against_the_free_atom_eV": {"r²SCAN+rVV10": 3.46, "RPBE": 2.45, "PBEsol": 3.32}, "in_r²SCAN+rVV10": {"each_atom's_nearest_in_the_slab_ang": ["Cu 2.50, Cu 2.50, Cu 2.50"], "heights_over_the_clean_slab's_highest_atom_but_H_ang": [1.99], "largest_move_of_a_slab_atom_but_H_ang": 0.06, "bader_charge_e": -0.32, "atoms'_Hirshfeld_moments_muB": [0.0], "moment_of_the_cell_muB": 0.0, "work_function_eV": 4.73}}, "free_atom's_unpaired_electrons": {"r²SCAN+rVV10": 1.0, "RPBE": 1.0, "PBEsol": 1.0}, "bulk_metal_cohesive_energy_eV": {"r²SCAN+rVV10": 3.82, "RPBE": 2.46, "PBEsol": 3.73}, "clean_slab_in_r²SCAN+rVV10": {"work_function_eV": 4.93}, "other_runs": "Those of the lone adatom, the clean slab and the other references are in this pair's record of two atoms, and each smaller cluster's in its own.", "notes_on_the_results": {"doubts": ["With 4, 5 and 6 Au a learned potential gave a lower structure that came too near its periodic image, such as an endless chain, so a larger cell may hold a lower and longer shape."]}, "run_times": ["search for a cluster's structures on the learned potential PET-MAD-S v1.6.0 (70 atoms): 355 s on 8 vCPUs (Intel Xeon).", "search for a cluster's structures on the learned potential PET-OMat-S v1.0.0 (70 atoms): 169 s on 8 vCPUs (AMD EPYC).", "r²SCAN+rVV10 points of a first look at a cluster (first steps chosen on PET-MAD-S v1.6.0, corrected to them), in the DFT code, 13 runs (70 atoms): 55 to 214 s each on 8 vCPUs (AMD EPYC, Intel Xeon).", "r²SCAN+rVV10 points of a first look at a cluster (first steps chosen on PET-OMat-S v1.0.0, corrected to them), in the DFT code, 9 runs (70 atoms): 52 to 124 s each on 8 vCPUs (AMD EPYC, Intel Xeon).", "r²SCAN+rVV10 points that relax a cluster, with the search for lower states (first steps chosen on PET-MAD-S v1.6.0, corrected to them), in the DFT code, 2 runs (70 atoms): 444 to 589 s each on 16 vCPUs (AMD EPYC, Intel Xeon).", "r²SCAN+rVV10 points that relax a cluster, with the search for lower states (first steps chosen on PET-OMat-S v1.0.0, corrected to them), in the DFT code, 2 runs (70 atoms): 397 to 654 s each on 16 vCPUs (AMD EPYC 9R45, Intel Xeon 6975P-C).", "RPBE points that relax a cluster, with the search for lower states (first steps chosen on PET-OMat-S v1.0.0, corrected to them), in the DFT code, 2 runs (70 atoms): 265 to 547 s each on 16 vCPUs (AMD EPYC, AMD EPYC 9755).", "PBEsol points that relax a cluster, with the search for lower states (first steps chosen on PET-OMat-S v1.0.0, corrected to them), in the DFT code, 2 runs (70 atoms): 468 to 509 s each on 16 vCPUs (AMD EPYC 9755, Intel Xeon).", "r²SCAN+rVV10 single points of a cluster lifted off its slab, with the search for lower states, in the DFT code, 2 runs (6 atoms): 66 to 118 s each on 8 vCPUs (AMD EPYC 9755)."]}